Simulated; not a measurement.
{"material": "Pm-3n Nb₃Te(100) on P4₃2₁2 ZnP₂(001)", "family": "metals on semiconductors and insulators", "design": {"substrate": "ZnP2", "film": "Nb3Te", "fit": 1}, "method": "One abrupt interface between two stoichiometric slabs in vacuum, at 0 K, with the film strained to the substrate. Indices are on the axes of each space group's standard setting. Each crystal was relaxed beforehand in r²SCAN+rVV10 in VASP. The learned potential PET-MAD ranked its faces and endings, and with D3 chose the arrangement, and but for magnetic metals and some other magnets set the film's thinning and inner displacements and each slab's far face, which DFT holds as they are. r²SCAN+rVV10 in our DFT code (PAW, 480 eV, dipole correction) relaxed up to 6 Å on each side of the interface, and the same atoms of each slab alone, for up to three pairs of endings. The values are those of the pair with the highest work of separation less the cost of its two cuts, which is the potential's less what the bare slabs gain in DFT. Band edges are those of the unstrained bulk crystals in HSE06, plus any spin–orbit shift from r²SCAN in VASP, lined up by the atoms' potentials in each slab's middle, and followed to the interface along any field there.", "check_against_measurements": {"summary": "The barriers were compared with published measurements on 249 pairs, whatever face was measured and with a pair's two barriers related by its measured gap, and were 0.45 eV off for electrons and 0.53 for holes (root mean square), with the largest misses on wide gaps. Their differences between two substrates under one metal beat predicting none, though for electrons only narrowly without the gaps of over 5 eV, but those between two metals on one substrate didn't: they were 0.44 eV off against 0.38, though 70% of those measured at 0.2 eV or more had the right sign. The works were compared with those of 62 pairs, mostly from liquid drops on ceramics or glass and then raised by 28% (the median by which the solid metals' calculated surface energies exceed their liquids' measured surface tensions), and were 0.76 J/m² too high on average, most of all on nitrides, SiC and diamond, and their differences were worse than predicting none (1.04 against 0.54 J/m²). The dipole is unchecked. Where two metals' barriers were calculated to differ by 0.65 eV or more, the measured difference was typically a third of that, so a ranking of metals is the calculation's, and may not hold in real contacts. The 25 electron barriers that were calculated at 0.6 eV or less, with 1.5 eV or more for holes, were 0.5 eV too low on average. About a fifth of the library was added after this comparison: most of its magnets, ordered alloys and semimetals, every crystal of over 24 atoms, and those with Pr, Nd or a noble gas. Eleven electron barriers with those metals, seven of them Cr's, were then 0.77 eV off, or 0.43 without Cr on BN, which was 2.2 eV too low. Three more were stopped unfinished.", "properties": {"electron barrier": {"bar": "missed, with an error in a change of substrate of 0.63 eV, against a bar of 0.40 and 1.31 for predicting no change", "least_change_taken_as_resolved": "0.65 eV"}, "hole barrier": {"bar": "missed, with an error in a change of substrate of 0.80 eV, against a bar of 0.40 and 1.71 for predicting no change", "least_change_taken_as_resolved": "0.8 eV"}}, "failed": {"a barrier's change between two metals on one substrate": "an error of 0.44 eV, against a bar of 0.40 and 0.38 for predicting no change", "work of separation": "an error in a change of 1.04 J/m², against a bar of 0.45 and 0.54 for predicting no change"}}, "known_limit": "Against measurements of liquid metals on crystals with a gap, this method's works of separation did worse than predicting no change. They are those of ideal, clean faces, and can be many times the measured ones, above all on diamond, SiC and nitrides.", "warnings": ["Nothing tests how far the two crystals would react in time, or whether this interface could be grown. Other faces, endings or oxygen contents can give very different values."], "substrate": {"formula": "ZnP2", "space_group": "P4_32_12", "lattice_lengths_A": [5.037, 5.037, 18.366], "face": "(001)", "cells_in_the_ending": 1, "outer_planes_before_relaxing": "ZnP, P₂ at 1.4 Å, ZnP at 2.7 Å", "on_the_relaxed_bare_face": "each element's outermost atom lies at a depth of 0.0 Å for P and 0.4 Å for Zn", "hse06_gap_eV": 2.12, "r2scan_rvv10_gap_without_spin_orbit_coupling_eV": 1.59, "spin_orbit_coupling_included": true, "bare_ionisation_energy_eV": 5.39, "bare_electron_affinity_eV": 3.27}, "film": {"formula": "Nb3Te", "space_group": "Pm-3n", "lattice_lengths_A": [5.254, 5.254, 5.254], "face": "(100)", "cells_in_the_ending": 1, "outer_planes_before_relaxing": "Nb, Nb₂Te at 1.3 Å, Nb at 2.6 Å", "on_the_relaxed_bare_face": "each element's outermost atom lies at a depth of 0.0 Å for Nb and 1.1 Å for Te", "note": "The lattice lengths are the unstrained crystal's, and the bare levels the strained film's.", "bare_work_function_eV": 3.71}, "fit": "1 cell of Nb₃Te(100) on 1 of ZnP₂(001), with [010] along [100], in 25.4 Å² and 44 atoms; the film is strained by −4.1% and −4.1% in the plane and +2.3% along its normal", "values": {"electron_barrier_eV": 0.99, "hole_barrier_eV": 1.14, "work_of_separation_J_per_m2": 2.6, "shortest_distance_across_A": 2.47, "interface_dipole_eV": -0.55}, "standard_errors": {}, "definitions": {"electron_barrier_eV": "The substrate's conduction edge less the Fermi level.", "hole_barrier_eV": "The Fermi level less the substrate's valence edge.", "work_of_separation_J_per_m2": "The energy to part the interface into two relaxed slabs, with the film still strained.", "shortest_distance_across_A": "The shortest distance between an atom of the substrate and one of the film.", "interface_dipole_eV": "How far joining raises the film's levels against the substrate's, from where a common vacuum level puts them."}, "search": ["the learned potential PET-MAD, with D3's dispersion, relaxed 32 placings of 2 pairs of endings, and has a work of separation of 2.90 J/m² for this one", "ZnP₂ ends, before relaxing and in one cell of its face, in ZnP, P₂ at 1.4 Å, ZnP at 2.7 Å", "Nb₃Te ends, before relaxing and in one cell of its face, in Nb, Nb₂Te at 1.3 Å, Nb at 2.6 Å"], "other_endings": ["in the same DFT with Nb₃Te ending in Nb₂Te, Nb at 1.3 Å, Nb₂Te at 2.6 Å, which ranks 0.89 J/m² behind: electron barrier 0.80 eV, hole barrier 1.33 eV, dipole −0.08 eV and work of separation 1.71 J/m², with a bare work function of 3.98 eV for Nb₃Te and Nb–P nearest across (its joined cell's furthest atom, of Zn, moved 0.29 Å)"], "bonding": "shortest distance across 2.47 Å (Nb–P, the film's atom first); contacts within 1.17 times their covalent radii and 0.7 Å of both atoms' shortest: Nb–P 19.7 per nm² at 2.47–2.71 Å, Nb–Zn 7.9 per nm² at 2.83–2.86 Å", "structure": {"cell_A": [[5.037, 0.0, 0.0], [0.0, 5.037, 0.0], [0.0, 0.0, 43.2]], "symbols": "Zn P P P P Zn Zn P P P P Zn Zn P P P P Zn Zn P P P P Zn Nb Nb Te Nb Nb Nb Te Nb Nb Nb Te Nb Nb Nb Te Nb Nb Nb Te Nb", "substrate_atoms": 24, "positions_from_the_learned_potential_A": [[2.03, 4.4, 7.03], [3.63, 1.01, 6.62], [2.63, 2.39, 7.97], [0.03, 0.04, 8.01], [0.97, 1.59, 9.21], [4.34, 3.27, 9.36], [1.74, 0.68, 11.21], [3.43, 4.04, 11.37], [5.0, 4.94, 12.56], [2.56, 2.42, 12.59], [4.12, 1.52, 13.79], [0.77, 3.2, 13.94], [3.2, 0.77, 15.8], [1.52, 4.12, 15.96], [2.42, 2.56, 17.15], [4.94, 5.0, 17.19], [4.06, 3.42, 18.39], [0.69, 1.74, 18.51], [3.3, 4.34, 20.42], [1.53, 0.87, 20.48], [0.05, 5.03, 21.82], [2.49, 2.48, 21.6], [1.37, 2.65, 23.45], [4.11, 1.75, 23.09], [0.05, 2.47, 36.11], [2.46, 2.48, 36.11], [3.77, 4.99, 36.58], [1.25, 4.99, 35.06], [3.77, 3.74, 33.66], [3.77, 1.2, 33.66], [1.25, 2.48, 33.54], [1.25, 4.99, 32.31], [0.0, 2.47, 30.95], [2.5, 2.47, 30.95], [3.77, 4.99, 30.95], [1.25, 4.99, 29.61], [3.77, 3.75, 28.28], [3.77, 1.2, 28.26], [1.25, 2.47, 28.3], [1.23, 4.99, 26.9], [5.03, 2.47, 25.67], [2.51, 2.46, 25.68], [3.74, 4.97, 25.5], [1.18, 0.05, 24.14]], "relaxed_positions_A": [[2.03, 4.4, 7.03], [3.63, 1.01, 6.62], [2.63, 2.39, 7.97], [0.03, 0.04, 8.01], [0.97, 1.59, 9.21], [4.34, 3.27, 9.36], [1.74, 0.68, 11.21], [3.43, 4.04, 11.37], [5.0, 4.94, 12.56], [2.56, 2.42, 12.59], [4.12, 1.52, 13.79], [0.77, 3.2, 13.94], [3.2, 0.77, 15.8], [1.52, 4.12, 15.96], [2.42, 2.56, 17.15], [4.94, 5.0, 17.19], [4.04, 3.43, 18.39], [0.68, 1.75, 18.52], [3.31, 4.36, 20.43], [1.55, 0.93, 20.51], [0.11, 4.99, 21.82], [2.52, 2.51, 21.67], [1.34, 2.68, 23.51], [4.14, 1.71, 23.1], [0.03, 2.43, 36.24], [2.43, 2.43, 36.23], [3.74, 4.95, 36.71], [1.22, 4.95, 35.18], [3.74, 3.7, 33.79], [3.74, 1.15, 33.79], [1.22, 2.43, 33.67], [1.23, 4.95, 32.44], [-0.02, 2.43, 31.08], [2.47, 2.42, 31.08], [3.74, 4.94, 31.08], [1.23, 4.94, 29.71], [3.75, 3.7, 28.32], [3.74, 1.15, 28.33], [1.23, 2.42, 28.4], [1.21, 4.95, 27.0], [5.0, 2.42, 25.74], [2.46, 2.42, 25.7], [3.71, 4.93, 25.57], [1.14, 0.06, 24.18]], "largest_force_eV_per_A": 0.053}, "run_times": ["structure search with the learned potential PET-MAD and D3 (44 atoms): 220 s on 16 vCPUs (AMD EPYC).", "r²SCAN+rVV10 potentials and edges of a bulk crystal in our DFT code (24 atoms): 7 s on 16 vCPUs (AMD EPYC).", "HSE06 band edges of a bulk crystal in our DFT code (24 atoms): 18 s on 60 vCPUs (AMD EPYC).", "r²SCAN+rVV10 relaxation of a slab in our DFT code, 5 runs (20 to 44 atoms): 29 to 426 s each on 16 vCPUs (AMD EPYC, Intel Xeon).", "r²SCAN+rVV10 single point of a slab in our DFT code, 5 runs (20 to 44 atoms): 19 to 145 s each on 16 vCPUs (Intel Xeon)."]}